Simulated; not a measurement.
{"material": "I4/mmm Sr₃Ti₂O₇(001) on C2/c Ta₂O₅(110)", "family": "junctions of semiconductors and insulators", "design": {"substrate": "Ta2O5", "film": "Sr3Ti2O7", "fit": 1}, "method": "One abrupt interface between two stoichiometric slabs in vacuum, at 0 K, with the film strained to the substrate. Indices are on the axes of each space group's standard setting. Each crystal was relaxed beforehand in r²SCAN+rVV10 in VASP. The learned potential PET-MAD ranked its faces and endings, and with D3 chose the arrangement, and but for magnetic metals and some other magnets set the film's thinning and inner displacements and each slab's far face, which DFT holds as they are. r²SCAN+rVV10 in our DFT code (PAW, 480 eV, dipole correction) relaxed up to 6 Å on each side of the interface, and the same atoms of each slab alone, for up to three pairs of endings. The values are those of the pair with the highest work of separation less the cost of its two cuts, which is the potential's less what the bare slabs gain in DFT. Band edges are those of the unstrained bulk crystals in HSE06, plus any spin–orbit shift from r²SCAN in VASP, lined up by the atoms' potentials in each slab's middle, and followed to the interface along any field there.", "check_against_measurements": {"summary": "The valence offsets were compared with published measurements on 103 pairs, whatever face was measured, and the conduction offsets on 40, many of them derived from measured gaps. They were 0.91 and 0.93 eV off (root mean square). Half of the valence offsets were within 0.38 eV, but 19 missed by over 1 eV, and the worst by 3.9 eV. Sorted afterwards, those with a face that is said to be made neutral by a partly filled plane, or with a warning of a field, did no better than predicting no change, and those with a gap of over 6 eV were about 1.2 eV off. The work and the dipole are unchecked. About a fifth of the library was added after this comparison: most of its magnets, ordered alloys and semimetals, every crystal of over 24 atoms, and those with Pr, Nd or a noble gas.", "properties": {"valence offset": {"bar": "missed, with a mean error in a change of 0.92 eV, against a bar of 0.35 and 1.76 for predicting no change", "least_change_taken_as_resolved": "0.95 eV"}, "conduction offset": {"bar": "missed, with a mean error in a change of 0.70 eV, against a bar of 0.35 and 1.42 for predicting no change", "least_change_taken_as_resolved": "0.95 eV"}}}, "known_limit": "Our DFT code often warns that a k-mesh, which is shifted off Γ, lacks the crystal's symmetry. For 107 bulk crystals with that warning, the HSE06 gaps were within 0.1 eV of VASP's. Its effect on the slabs is untested.", "warnings": ["This is the B form of Ta₂O₅, which is made under pressure, and not the form of usual films.", "Nothing tests how far the two crystals would react in time, or whether this interface could be grown. Other faces, endings or oxygen contents can give very different values."], "caution": "Some of these results are doubtful; see the notes after them.", "substrate": {"formula": "Ta2O5", "space_group": "C2/c", "lattice_lengths_A": [12.798, 4.838, 5.511], "face": "(110)", "cells_in_the_ending": 1, "outer_planes_before_relaxing": "TaO₂, O₂ at 1.0 Å, TaO at 1.4 Å, TaO at 2.2 Å", "on_the_relaxed_bare_face": "each element's outermost atom lies at a depth of 0.0 Å for O and 0.6 Å for Ta", "hse06_gap_eV": 4.69, "r2scan_rvv10_gap_without_spin_orbit_coupling_eV": 3.68, "spin_orbit_coupling_included": true, "bare_ionisation_energy_eV": 7.62, "bare_electron_affinity_eV": 2.94}, "film": {"formula": "Sr3Ti2O7", "space_group": "I4/mmm", "lattice_lengths_A": [3.896, 3.896, 20.329], "face": "(001)", "cells_in_the_ending": 1, "outer_planes_before_relaxing": "SrO, TiO₂ at 2.0 Å", "on_the_relaxed_bare_face": "each element's outermost atom lies at a depth of 0.0 Å for O, 0.2 Å for Sr and 1.9 Å for Ti", "note": "The lattice lengths are the unstrained crystal's, and the bare levels the strained film's.", "hse06_gap_eV": 3.45, "r2scan_rvv10_gap_without_spin_orbit_coupling_eV": 2.35, "spin_orbit_coupling_included": true, "bare_ionisation_energy_eV": 4.6, "bare_electron_affinity_eV": 1.14}, "fit": "5 cells of Sr₃Ti₂O₇(001) on 2 of Ta₂O₅(110), with [1-10] along [001], in 73.3 Å² and 232 atoms; the film is strained by +0.6% and −3.9% in the plane and +1.4% along its normal", "values": {"valence_offset_eV": -0.1, "conduction_offset_eV": -1.33, "work_of_separation_J_per_m2": 1.54, "shortest_distance_across_A": 1.94, "interface_dipole_eV": -3.13, "alignment": "between types I and II, as the two valence edges are nearly level"}, "standard_errors": {}, "definitions": {"valence_offset_eV": "The film's valence edge less the substrate's.", "conduction_offset_eV": "The film's conduction edge less the substrate's.", "work_of_separation_J_per_m2": "The energy to part the interface into two relaxed slabs, with the film still strained.", "shortest_distance_across_A": "The shortest distance between an atom of the substrate and one of the film.", "interface_dipole_eV": "How far joining raises the film's levels against the substrate's, from where a common vacuum level puts them."}, "search": ["the learned potential PET-MAD, with D3's dispersion, relaxed 32 placings, and has a work of separation of 1.55 J/m² for this one", "Ta₂O₅ ends, before relaxing and in one cell of its face, in TaO₂, O₂ at 1.0 Å, TaO at 1.4 Å, TaO at 2.2 Å", "Sr₃Ti₂O₇ ends, before relaxing and in one cell of its face, in SrO, TiO₂ at 2.0 Å"], "other_endings": [], "bonding": "shortest distance across 1.94 Å (O–Ta, the film's atom first); contacts within 1.17 times their covalent radii and 0.7 Å of both atoms' shortest: O–Ta 2.7 per nm² at 1.94–1.95 Å, Sr–O 6.8 per nm² at 2.44–2.75 Å", "structure": {"cell_A": [[5.511, 0.0, 0.0], [2.341, 13.31, 0.0], [0.0, 0.0, 51.2]], "symbols": "O Ta O O O Ta O O Ta O O O Ta O O Ta O O O Ta O O Ta O O O Ta O O Ta O O O Ta O O Ta O O O Ta O O Ta O O O Ta O O Ta O O O Ta O O Ta O O O Ta O O Ta O O O Ta O O Ta O O O Ta O O Ta O O O Ta O O Ta O O O Ta O O Ta O O O Ta O O Ta O O O Ta O O Ta O O O Ta O O Sr Ti O O Sr O O O Ti Sr O O Sr Ti O O Sr O O O Ti Sr O O Sr Ti O O Sr O O O Ti Sr O O Sr Ti O O Sr O O O Ti Sr O O Sr Ti O O Sr O O O Ti Sr O O Sr Ti O O Sr O O O Ti Sr O O Sr Ti O O Sr O O O Ti Sr O O Sr Ti O O Sr O O O Ti Sr O O Sr Ti O O Sr O O O Ti Sr O O Sr Ti O O Sr O O O Ti Sr O", "substrate_atoms": 112, "positions_from_the_learned_potential_A": [[6.58, 6.51, 6.81], [2.14, 1.62, 7.46], [2.09, 3.45, 6.94], [5.14, 3.93, 7.86], [0.43, 1.41, 7.96], [1.29, 5.0, 8.05], [3.34, 1.76, 8.82], [2.85, 5.63, 8.9], [4.98, 2.69, 9.29], [5.65, 5.96, 9.38], [1.29, 3.52, 9.71], [4.01, 3.86, 10.45], [4.09, 6.01, 10.42], [5.4, 1.19, 10.52], [2.56, 1.56, 11.44], [2.2, 3.44, 11.49], [2.3, 5.55, 11.54], [5.05, 5.79, 12.22], [0.66, 3.41, 12.48], [2.91, 0.2, 12.71], [3.41, 3.61, 12.99], [4.44, 0.91, 13.46], [4.94, 4.32, 13.74], [1.68, 1.1, 13.97], [1.22, 5.38, 14.23], [3.98, 5.64, 14.88], [5.66, 1.09, 15.0], [5.3, 2.97, 15.05], [2.55, 3.3, 15.91], [2.19, 5.18, 15.96], [3.88, 0.64, 16.08], [1.12, 0.89, 16.73], [6.17, 5.17, 16.99], [2.91, 1.96, 17.22], [3.41, 5.37, 17.5], [4.44, 2.66, 17.97], [4.94, 6.08, 18.25], [1.68, 2.86, 18.48], [2.81, 0.49, 18.74], [5.55, 0.73, 19.39], [5.67, 2.87, 19.49], [5.28, 4.73, 19.55], [2.48, 5.05, 20.59], [3.81, 0.19, 20.45], [3.89, 2.42, 20.54], [1.09, 2.76, 21.23], [2.2, 0.21, 21.4], [3.01, 3.55, 21.79], [4.95, 0.54, 21.97], [4.56, 4.37, 22.48], [1.08, 1.16, 22.65], [2.07, 4.67, 23.4], [2.76, 2.21, 23.08], [5.77, 2.46, 23.94], [5.86, 4.39, 23.89], [5.32, 6.37, 24.09], [4.99, 13.17, 6.81], [6.07, 8.28, 7.46], [6.02, 10.1, 6.94], [3.56, 10.58, 7.86], [4.36, 8.06, 7.96], [5.22, 11.66, 8.05], [1.75, 8.42, 8.82], [6.78, 12.28, 8.9], [3.4, 9.35, 9.29], [4.06, 12.61, 9.38], [5.22, 10.18, 9.71], [2.43, 10.51, 10.45], [2.5, 12.66, 10.42], [3.81, 7.84, 10.52], [6.49, 8.22, 11.44], [6.12, 10.09, 11.49], [6.23, 12.2, 11.54], [3.46, 12.44, 12.22], [4.58, 10.07, 12.48], [1.32, 6.85, 12.71], [1.83, 10.27, 12.99], [2.85, 7.56, 13.46], [3.36, 10.97, 13.74], [5.61, 7.76, 13.97], [5.15, 12.04, 14.23], [2.39, 12.29, 14.88], [4.08, 7.75, 15.0], [3.72, 9.63, 15.05], [6.47, 9.96, 15.91], [6.11, 11.84, 15.96], [2.29, 7.29, 16.08], [5.05, 7.55, 16.73], [4.58, 11.83, 16.99], [6.83, 8.61, 17.22], [7.34, 12.02, 17.5], [2.85, 9.32, 17.97], [3.36, 12.73, 18.25], [5.61, 9.52, 18.48], [6.73, 7.14, 18.74], [3.94, 7.39, 19.41], [4.07, 9.5, 19.49], [3.68, 11.36, 19.53], [6.34, 11.65, 20.54], [2.18, 6.88, 20.52], [2.24, 9.09, 20.61], [4.93, 9.39, 21.29], [6.1, 6.93, 21.49], [6.75, 10.18, 21.8], [3.37, 7.19, 22.05], [2.76, 11.16, 22.4], [4.96, 7.79, 22.84], [5.7, 11.36, 23.52], [6.58, 8.9, 23.18], [4.01, 9.19, 23.97], [3.91, 11.17, 23.87], [3.61, 13.2, 24.04], [6.08, 6.47, 44.39], [3.34, 6.47, 44.21], [6.09, 6.47, 42.46], [4.67, 7.8, 42.42], [4.75, 5.14, 42.41], [3.33, 6.47, 40.42], [6.09, 6.47, 40.43], [1.99, 5.14, 38.47], [1.91, 7.8, 38.47], [6.09, 6.47, 38.45], [3.33, 6.47, 36.63], [6.09, 6.47, 36.46], [3.33, 6.47, 34.14], [6.09, 6.47, 33.97], [3.33, 6.47, 32.15], [4.75, 5.14, 32.13], [4.67, 7.8, 32.13], [6.08, 6.53, 30.18], [3.31, 6.42, 30.21], [1.9, 7.78, 28.31], [2.02, 5.04, 28.15], [3.31, 6.46, 28.17], [6.05, 6.63, 26.4], [3.28, 6.44, 26.33], [3.25, 9.13, 44.39], [6.01, 9.13, 44.21], [3.25, 9.13, 42.46], [7.34, 10.46, 42.42], [1.91, 7.8, 42.41], [6.01, 9.13, 40.42], [3.25, 9.13, 40.43], [4.67, 7.8, 38.47], [4.58, 10.46, 38.47], [3.25, 9.13, 38.45], [6.0, 9.13, 36.63], [3.25, 9.13, 36.46], [6.0, 9.13, 34.14], [3.25, 9.13, 33.97], [6.0, 9.13, 32.15], [1.91, 7.8, 32.13], [7.34, 10.46, 32.13], [3.25, 9.08, 30.16], [6.03, 9.18, 30.21], [4.58, 10.46, 28.25], [4.65, 7.81, 28.28], [6.0, 9.16, 28.16], [3.25, 8.95, 26.3], [6.04, 9.13, 26.34], [0.74, 1.15, 44.39], [3.5, 1.15, 44.21], [0.74, 1.14, 42.46], [4.83, 2.48, 42.42], [7.26, 13.12, 42.41], [3.5, 1.15, 40.42], [0.74, 1.14, 40.43], [4.5, 13.12, 38.47], [2.08, 2.48, 38.47], [0.74, 1.15, 38.45], [3.5, 1.15, 36.63], [0.74, 1.14, 36.46], [3.5, 1.15, 34.14], [0.74, 1.15, 33.97], [3.5, 1.15, 32.15], [7.25, 13.12, 32.13], [4.83, 2.48, 32.13], [0.74, 1.15, 30.1], [3.49, 1.15, 30.12], [1.96, 2.44, 27.93], [4.58, 13.03, 27.98], [3.49, 1.15, 27.9], [0.71, 1.18, 26.06], [3.56, 1.14, 26.12], [5.92, 11.79, 44.39], [3.17, 11.79, 44.21], [5.92, 11.79, 42.46], [4.5, 13.12, 42.42], [4.58, 10.46, 42.41], [3.17, 11.8, 40.42], [5.92, 11.79, 40.43], [7.34, 10.46, 38.47], [7.26, 13.13, 38.47], [5.92, 11.8, 38.45], [3.16, 11.8, 36.63], [5.92, 11.79, 36.46], [3.16, 11.8, 34.14], [5.92, 11.8, 33.97], [3.16, 11.8, 32.15], [4.58, 10.46, 32.13], [4.5, 13.13, 32.13], [5.94, 11.83, 30.13], [3.17, 11.87, 30.12], [7.39, 13.15, 27.97], [1.86, 10.51, 28.14], [3.22, 11.78, 28.28], [6.12, 11.71, 26.17], [3.41, 11.31, 25.73], [3.41, 3.81, 44.39], [6.17, 3.81, 44.21], [3.42, 3.81, 42.46], [1.99, 5.14, 42.42], [2.08, 2.48, 42.41], [6.17, 3.81, 40.42], [3.41, 3.81, 40.43], [4.83, 2.48, 38.47], [4.75, 5.14, 38.47], [3.41, 3.81, 38.45], [6.17, 3.81, 36.63], [3.41, 3.81, 36.46], [6.17, 3.81, 34.14], [3.41, 3.81, 33.97], [6.17, 3.81, 32.15], [2.08, 2.48, 32.13], [1.99, 5.14, 32.13], [3.4, 3.78, 30.13], [0.67, 3.73, 30.12], [4.8, 5.18, 28.26], [4.75, 2.58, 28.03], [6.11, 3.83, 28.27], [3.26, 3.9, 26.13], [5.91, 4.23, 25.82]], "relaxed_positions_A": [[6.58, 6.51, 6.81], [2.14, 1.62, 7.46], [2.09, 3.45, 6.94], [5.14, 3.93, 7.86], [0.43, 1.41, 7.96], [1.29, 5.0, 8.05], [3.34, 1.76, 8.82], [2.85, 5.63, 8.9], [4.98, 2.69, 9.29], [5.65, 5.96, 9.38], [1.29, 3.52, 9.71], [4.01, 3.86, 10.45], [4.09, 6.01, 10.42], [5.4, 1.19, 10.52], [2.56, 1.56, 11.44], [2.2, 3.44, 11.49], [2.3, 5.55, 11.54], [5.05, 5.79, 12.22], [0.66, 3.41, 12.48], [2.91, 0.2, 12.71], [3.41, 3.61, 12.99], [4.44, 0.91, 13.46], [4.94, 4.32, 13.74], [1.68, 1.1, 13.97], [1.22, 5.38, 14.23], [3.98, 5.64, 14.88], [5.66, 1.09, 15.0], [5.3, 2.97, 15.05], [2.55, 3.3, 15.91], [2.19, 5.18, 15.96], [3.88, 0.64, 16.08], [1.12, 0.89, 16.73], [6.17, 5.17, 16.99], [2.91, 1.96, 17.22], [3.41, 5.37, 17.5], [4.44, 2.66, 17.97], [4.94, 6.08, 18.25], [1.68, 2.86, 18.48], [2.81, 0.49, 18.74], [5.56, 0.73, 19.38], [5.67, 2.87, 19.49], [5.29, 4.74, 19.56], [2.48, 5.05, 20.57], [3.82, 0.19, 20.45], [3.89, 2.42, 20.54], [1.1, 2.76, 21.23], [2.21, 0.23, 21.41], [3.01, 3.56, 21.79], [4.97, 0.53, 21.97], [4.57, 4.37, 22.48], [1.09, 1.17, 22.66], [2.06, 4.67, 23.37], [2.77, 2.22, 23.09], [5.79, 2.47, 23.94], [5.86, 4.41, 23.89], [5.32, 6.38, 24.11], [4.99, 13.17, 6.81], [6.07, 8.28, 7.46], [6.02, 10.1, 6.94], [3.56, 10.58, 7.86], [4.36, 8.06, 7.96], [5.22, 11.66, 8.05], [1.75, 8.42, 8.82], [6.78, 12.28, 8.9], [3.4, 9.35, 9.29], [4.06, 12.61, 9.38], [5.22, 10.18, 9.71], [2.43, 10.51, 10.45], [2.5, 12.66, 10.42], [3.81, 7.84, 10.52], [6.49, 8.22, 11.44], [6.12, 10.09, 11.49], [6.23, 12.2, 11.54], [3.46, 12.44, 12.22], [4.58, 10.07, 12.48], [1.32, 6.85, 12.71], [1.83, 10.27, 12.99], [2.85, 7.56, 13.46], [3.36, 10.97, 13.74], [5.61, 7.76, 13.97], [5.15, 12.04, 14.23], [2.39, 12.29, 14.88], [4.08, 7.75, 15.0], [3.72, 9.63, 15.05], [6.47, 9.96, 15.91], [6.11, 11.84, 15.96], [2.29, 7.29, 16.08], [5.05, 7.55, 16.73], [4.58, 11.83, 16.99], [6.83, 8.61, 17.22], [7.34, 12.02, 17.5], [2.85, 9.32, 17.97], [3.36, 12.73, 18.25], [5.61, 9.52, 18.48], [6.73, 7.14, 18.74], [3.95, 7.39, 19.41], [4.07, 9.5, 19.49], [3.68, 11.37, 19.54], [6.35, 11.66, 20.53], [2.19, 6.88, 20.51], [2.25, 9.09, 20.61], [4.94, 9.39, 21.28], [6.12, 6.94, 21.5], [6.76, 10.18, 21.8], [3.38, 7.18, 22.04], [2.76, 11.16, 22.41], [4.96, 7.8, 22.85], [5.7, 11.36, 23.49], [6.6, 8.9, 23.18], [4.03, 9.2, 23.97], [3.92, 11.18, 23.87], [3.63, 13.2, 24.05], [6.08, 6.47, 44.41], [3.33, 6.47, 44.23], [6.09, 6.47, 42.47], [4.66, 7.8, 42.44], [4.75, 5.14, 42.43], [3.33, 6.47, 40.44], [6.08, 6.47, 40.45], [1.99, 5.14, 38.49], [1.91, 7.8, 38.49], [6.08, 6.47, 38.46], [3.33, 6.47, 36.65], [6.08, 6.47, 36.48], [3.33, 6.47, 34.16], [6.08, 6.47, 33.98], [3.33, 6.47, 32.17], [4.75, 5.14, 32.15], [4.66, 7.8, 32.15], [6.07, 6.53, 30.19], [3.3, 6.42, 30.23], [1.89, 7.78, 28.32], [2.02, 5.04, 28.17], [3.31, 6.46, 28.18], [6.04, 6.62, 26.42], [3.27, 6.44, 26.34], [3.24, 9.13, 44.41], [6.01, 9.13, 44.23], [3.25, 9.13, 42.47], [7.33, 10.46, 42.44], [1.91, 7.8, 42.43], [6.0, 9.13, 40.44], [3.24, 9.13, 40.45], [4.66, 7.8, 38.49], [4.58, 10.46, 38.49], [3.24, 9.13, 38.46], [6.0, 9.14, 36.65], [3.24, 9.13, 36.48], [6.0, 9.13, 34.16], [3.24, 9.14, 33.98], [6.0, 9.13, 32.17], [1.91, 7.8, 32.15], [7.34, 10.46, 32.15], [3.25, 9.08, 30.17], [6.02, 9.18, 30.23], [4.57, 10.46, 28.26], [4.64, 7.81, 28.29], [5.99, 9.16, 28.17], [3.24, 8.95, 26.3], [6.04, 9.14, 26.35], [0.74, 1.15, 44.41], [3.5, 1.15, 44.23], [0.74, 1.15, 42.47], [4.83, 2.48, 42.44], [7.25, 13.13, 42.43], [3.5, 1.15, 40.44], [0.74, 1.15, 40.45], [4.5, 13.13, 38.49], [2.07, 2.48, 38.49], [0.74, 1.15, 38.46], [3.49, 1.15, 36.65], [0.74, 1.15, 36.48], [3.49, 1.15, 34.16], [0.74, 1.15, 33.98], [3.49, 1.15, 32.17], [7.25, 13.13, 32.15], [4.83, 2.48, 32.15], [0.73, 1.15, 30.11], [3.48, 1.14, 30.14], [1.95, 2.43, 27.96], [4.58, 13.03, 28.0], [3.48, 1.16, 27.92], [0.7, 1.19, 26.08], [3.55, 1.16, 26.14], [5.92, 11.79, 44.41], [3.17, 11.8, 44.23], [5.92, 11.79, 42.47], [4.5, 13.13, 42.44], [4.58, 10.46, 42.43], [3.16, 11.8, 40.44], [5.92, 11.79, 40.45], [7.34, 10.46, 38.49], [7.25, 13.13, 38.49], [5.92, 11.8, 38.46], [3.16, 11.8, 36.65], [5.92, 11.79, 36.48], [3.16, 11.8, 34.16], [5.92, 11.8, 33.98], [3.16, 11.8, 32.17], [4.58, 10.46, 32.15], [4.5, 13.13, 32.15], [5.93, 11.82, 30.15], [3.17, 11.87, 30.14], [7.39, 13.15, 27.99], [1.85, 10.52, 28.16], [3.21, 11.78, 28.29], [6.11, 11.72, 26.19], [3.41, 11.3, 25.73], [3.41, 3.81, 44.41], [6.17, 3.81, 44.23], [3.41, 3.81, 42.47], [1.99, 5.14, 42.44], [2.07, 2.48, 42.43], [6.17, 3.81, 40.44], [3.41, 3.81, 40.45], [4.83, 2.48, 38.49], [4.75, 5.14, 38.49], [3.41, 3.81, 38.46], [6.16, 3.81, 36.65], [3.41, 3.81, 36.48], [6.16, 3.81, 34.16], [3.41, 3.81, 33.98], [6.17, 3.81, 32.17], [2.07, 2.48, 32.15], [1.99, 5.14, 32.15], [3.4, 3.78, 30.14], [0.67, 3.74, 30.14], [4.81, 5.18, 28.27], [4.75, 2.58, 28.06], [6.11, 3.83, 28.29], [3.26, 3.89, 26.14], [5.91, 4.23, 25.83]], "largest_force_eV_per_A": 0.015}, "notes_on_the_results": {"warnings": ["The crystals have begun to react or mix, and the values include that. These atoms have lost at least half of their shortest bonds to their own crystal, and are bonded to the other: 1 O of Sr₃Ti₂O₇ (from Ti to Ta)."]}, "run_times": ["structure search with the learned potential PET-MAD and D3 (232 atoms): 442 s on 16 vCPUs (AMD EPYC).", "r²SCAN+rVV10 potentials and edges of a bulk crystal in our DFT code, 2 runs (12 to 14 atoms): 9 s each on 16 vCPUs (AMD EPYC, Intel Xeon).", "HSE06 band edges of a bulk crystal in our DFT code, 2 runs (12 to 14 atoms): 10 to 14 s each on 16 vCPUs (AMD EPYC).", "r²SCAN+rVV10 relaxation of a slab in our DFT code, 3 runs (112 to 232 atoms): 35 to 1,897 s each on 16 vCPUs (AMD EPYC, Intel Xeon).", "r²SCAN+rVV10 single point of a slab in our DFT code, 3 runs (112 to 232 atoms): 47 to 494 s each on 16 vCPUs (Intel Xeon)."]}